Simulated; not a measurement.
{"formula": "Fr2HgI2Cl2", "space_group": "P2_1/m", "property": "relaxed structure and formation energy", "method": {"name": "r²SCAN+rVV10", "program": "dft", "known_error": "On compounds with a large volume per atom in our tests, it missed measured formation enthalpies by 0.06 eV per atom and volumes by 1.7% on average."}, "notes": ["The values with spin–orbit coupling rest on a further run, with no atom moved. All the others leave it out.", "The hull is built from a list of measured and predicted phases of these elements, in the same method. Most of those were relaxed by a learned potential and then loosely by DFT, which in a few left the potential's cell as it was.", "A label such as Fr1 counts that element's sites, in the structure's order.", "Our list of phases has no other structure of this formula, so none was compared.", "Nearly all the compounds of Fr from which the hull is built are copies of like elements' compounds, so a missing competing phase is likelier than usual.", "Francium has no stable isotope, so this crystal is radioactive.", "The gap of a halide in r²SCAN+rVV10 is typically 25 to 35% too narrow, by our tests.", "With spin–orbit coupling a gap in r²SCAN+rVV10 is usually too narrow, so it needn't be nearer the real one than the gap without."], "values": {"formation_energy_eV_per_atom": -1.451, "energy_above_hull_meV_per_atom": 0, "band_gap_eV": 2.9, "gap_is_direct": true, "least_direct_gap_eV": 2.9, "density_g_per_cm3": 5.49, "volume_Å3_per_atom": 41.98, "magnetic_order": "none", "formation_energy_with_spin_orbit_eV_per_atom": -1.449, "band_gap_with_spin_orbit_eV": 2.64, "least_direct_gap_with_spin_orbit_eV": 2.64, "dimensions_of_bonding": 3, "is_polar": false, "nearest_neighbours_Å": {"Hg–Cl": 2.61, "Hg–I": 2.74, "Fr–Cl": 3.5}, "neighbours": {"Fr1": "4 Cl (2 at 3.51 and 2 at 3.53 Å), 5 I at 3.99 to 4.39 Å and 1 Hg at 4.20 Å", "Fr2": "4 Cl (2 at 3.50 and 2 at 3.54 Å), 5 I (2 at 4.04, 2 at 4.13 and 1 at 4.34 Å) and 2 Hg at 4.18 Å", "Hg": "2 Cl at 2.61 Å and 2 I at 2.74 Å [HgCl₂I₂, with angles of 94, 105 and 136°]", "I1": "1 Hg at 2.74 Å and 5 Fr at 3.99 to 4.34 Å", "I2": "1 Hg at 2.74 Å and 5 Fr at 4.01 to 4.39 Å", "Cl": "1 Hg at 2.61 Å and 4 Fr at 3.50 to 3.54 Å"}, "lowest_mixture_of_other_formulas": [{"formula": "FrHg2I5", "space_group": "P2_1/m", "share_of_atoms": 0.457, "formation_energy_eV_per_atom": -0.701, "structure_is_by_analogy": true}, {"formula": "FrCl", "space_group": "Pm-3m", "share_of_atoms": 0.343, "formation_energy_eV_per_atom": -2.266, "structure_is_by_analogy": true}, {"formula": "Fr2HgCl4", "space_group": "I4/mmm", "share_of_atoms": 0.2, "formation_energy_eV_per_atom": -1.709, "structure_is_by_analogy": true}], "energy_above_that_mixture_meV_per_atom": -12}, "structure": {"cell": {"a": 7.903, "b": 7.722, "c": 10.19, "beta": 109.09}, "sites": [["Fr", "2e", 0.2023, 0.25, 0.0502], ["Fr", "2e", 0.1925, 0.25, 0.5489], ["Hg", "2e", 0.7516, 0.25, 0.6892], ["I", "2e", 0.6117, 0.25, 0.4053], ["I", "2e", 0.6151, 0.25, 0.9036], ["Cl", "4f", 0.0098, 0.5028, 0.2503]], "relaxed_in": "r²SCAN+rVV10", "before_relaxation": {"source": "a guess, made by putting other elements into another crystal's structure, with its cell estimated from like compounds, by learned potentials and a fit to DFT's volumes", "space_group": "P2_1/m", "cell": {"a": 8.213, "b": 7.932, "c": 10.037, "beta": 107.88}, "sites": [["Fr", "2e", 0.1902, 0.25, 0.0424], ["Fr", "2e", 0.1907, 0.25, 0.5541], ["Hg", "2e", 0.7335, 0.25, 0.6868], ["I", "2e", 0.6024, 0.25, 0.3957], ["I", "2e", 0.612, 0.25, 0.9152], ["Cl", "4f", 0.0285, 0.507, 0.2574]]}}, "notes_on_the_results": {"notes": ["DFT reaches this structure both by itself and after a learned potential has taken the relaxation's first steps. No distortion of lower symmetry was looked for, except any that an order of spins or orbitals brings, so the crystal may be unstable against one.", "The formation energy is relative to bcc Fr (a calculated form, as the solid has never been made), solid Hg, solid I₂ and Cl₂ molecules.", "The relaxed crystal is itself among the listed phases, one built by analogy with a form of Cs₂HgI₂Cl₂.", "No moments survive from a start with parallel spins.", "The band gap is direct, at Γ."]}, "run_times": {"relaxation_and_ground_state": ["The learned potential PET-MAD, first guess at the structure, which DFT may not use (14 atoms): 19 s on 4 vCPUs (AMD EPYC).", "r²SCAN+rVV10 single point, 2 runs (14 atoms, 3×3×3 k-mesh, spin-polarised): 46 to 71 s each on 16 vCPUs (Intel Xeon).", "r²SCAN+rVV10 single point (14 atoms, 12 k-points): 65 s on 4 vCPUs (Intel Xeon).", "r²SCAN+rVV10 relaxation, 3 runs (14 atoms): from 43 s (72 k-points, 2 steps) to 3.0 min (3×3×3 k-mesh, 12 steps) on 16 vCPUs (Intel Xeon), summing to 5.3 min.", "r²SCAN+rVV10 single point with band energies (14 atoms, 3×3×3 k-mesh, bands at 55 k-points): 44 s on 16 vCPUs (Intel Xeon).", "r²SCAN+rVV10 single point with band energies (14 atoms, 3×3×3 k-mesh, bands at 5 k-points): 74 s on 4 vCPUs (Intel Xeon).", "r²SCAN+rVV10+SOC single point with band energies, 2 runs (14 atoms, 12 k-points): 1.8 min (bands at 12 k-points) and 23 min (with a search for the band edges over many further k-points) on 16 vCPUs (Intel Xeon).", "Together these used 9.0 vCPU-hours."]}}